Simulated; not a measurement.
{"formula": "Zr2AlSi3", "space_group": "Amm2", "property": "Bader charges", "method": {"name": "r²SCAN, with Bader's analysis of the density", "program": "our DFT code", "known_error": "In our tests on over 100 crystals, our DFT code's and VASP's mean charges of an element differed by 0.01 e in the median, and by about 0.3 e at most, in perchlorates, where our DFT code's match a calculation with all the electrons."}, "notes": ["Sites are numbered by element in the order of the structure's list, and are given only where an element's atoms differ by 0.05 e or more.", "A Bader charge is not an oxidation state: in a salt it's usually smaller, and in an alloy it also counts how the atoms share the space.", "Our own script averages the atoms' charges, and gives any maximum of the density on a bond between two like atoms of a non-metal or metalloid to those atoms.", "Electrons between the atoms, as in an electride, count as an atom's unless the density has a maximum there."], "values": {"mean_charges_e": {"Zr": 1.33, "Al": 0.83, "Si": -1.16}, "charges_of_unlike_sites_e": {"Si1": -0.94, "Si2": -0.92, "Si3": -1.63}, "mean_basin_volumes_Å3": {"Zr": 14.3, "Al": 12.2, "Si": 20.6}}, "structure": {"cell": {"a": 3.709, "b": 3.774, "c": 14.649}, "sites": [["Zr", "2a", 0, 0, 0], ["Zr", "2b", 0.5, 0, 0.1987], ["Al", "2a", 0, 0, 0.3493], ["Si", "2a", 0, 0, 0.6549], ["Si", "2b", 0.5, 0, 0.5442], ["Si", "2b", 0.5, 0, 0.8501]], "relaxed_in": "r²SCAN", "starting_structure": "a guess, made by putting other elements into another crystal's structure, and relaxing or resizing it with learned potentials"}, "ground_state": {"method": "r²SCAN", "program": "our DFT code", "energy_above_hull_meV_per_atom": 19, "magnetic_order": "none"}, "run_times": {"this_property": ["Our DFT code, r²SCAN single point with Bader charges (6 atoms, 896 k-points): 39 s on 4 vCPUs (Intel Xeon)."]}}